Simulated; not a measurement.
{"film": "amorphous In–W oxide (In:W = 5:1)", "defect": "an oxygen vacancy", "series": "Oxygen vacancies in amorphous In–W oxide (In:W = 5:1), from site to site", "method": "Plane-wave PAW DFT in our DFT code, at the one k-point (¼, ¼, ¼) and at the film's own fixed lattice. r²SCAN found the structures, with the middle of a smooth cutoff at 330 eV in the searches and then at 540 eV. HSE06, DD-PBE0 and HISS are single points at those structures, at 510 eV. DD-PBE0 has 1/ε∞ = 0.258 of exact exchange, by the film's calculated ε∞, and HISS is a double range-separated hybrid. An even number of electrons was relaxed without spin, and then tested for a lower magnetic state in r²SCAN, but in the hybrids' single points only at saddles with a narrow gap, and where W has about a fifth or more of r²SCAN's highest filled level. \"HSE06, relaxed\" is no single point, but has each structure converged again in HSE06. At each charge DFT relaxed starting structures about the site, and for a full shell that stayed there a learned potential proposed more. The lowest form at the site was taken, which needn't be the lowest in the cell. Where hops were searched, it then settled, step by step, into any lower minimum that it reaches with its electrons kept, either over less than 0.2 eV or, if that minimum is no hop away, by a way no higher than its lowest hop. Values are for the settled form unless they say otherwise. No search was made for single electrons on one or two W ions, which r²SCAN may not hold. A vacancy lies at that O site of the perfect film which is left over when all O are matched to those by the least movement, so it can move while trapped electrons stay on some of the same metals. An ionised one often settles at another site, and its main level then includes that move. Annealing, which wasn't done, would let an ionised one find lower sites and the glass close up further about it, and so raise its levels. Where no other start held two electrons, some moved metals or an O by 1 to 3 Å to make room for them, and how fast such a form arises is unknown. A hop moves an O or H by over 1.5 Å to another site, or changes what an H is bonded to. It keeps any trapped electrons at every minimum and saddle on its way, and in r²SCAN has a barrier back of at least 0.15 eV. Its barrier is r²SCAN's highest saddle over the start, with no zero-point energy or correction for images. Where it has several, those within 0.1 eV of that one were tested too, and some lower ones, as where its prefactor is large. Its rate adds the waiting time over any of them that lengthens the wait by a quarter or more in some method. An untested one may still be the slowest. A rate is along that one way, and counts no time in any minimum but the start. A hop's end may fall further. A single hop may be undone, so these aren't the activation energies of diffusion. Climbing-image nudged elastic bands (NEBs) ran towards the likeliest neighbouring minima. A saddle was sought at each hump, and any that converged was relaxed down both sides, until saddles, or NEBs with no hump, joined the two ends, or a few rounds had run. The lowest hops found are given, with each sort of end in turn. Rates are from harmonic transition-state theory with quantum modes and no thermal expansion, times Skodje and Truhlar's tunnelling factor for a parabolic barrier. A prefactor is one saddle's rate divided by exp(−barrier/kT), so it includes the zero-point energy, which the barrier leaves out. Every method's rate has r²SCAN's prefactor, in which any other mode within 15 cm⁻¹ of zero counts as 15. The modes are the whole cell's, at the lower cutoff. Structures and charges are r²SCAN's. A metal counts as bonded to O and to H within 2.65 and 2.45 Å for In and 2.55 and 2.25 Å for W. A bond to O is broken or made if it passes that by 0.15 Å on both sides. Coordinates are in Å from the O, the vacant site, the H or the middle of two H.", "film's_making": "The film is modelled by 6 cubic and periodic cells of 165 atoms, with no surface and no hydrogen of their own. They're fully oxidised (In at +3, W at +6), so no cation dopes them, and they have no carriers. A learned potential cooled each from a melt, at 30 K/ps from 1,900 to 700 K, at no pressure. Its cations began mixed at random, and cells so small can't show whether they would separate. r²SCAN relaxed the cells to zero pressure, though a cube keeps a shear stress, mostly of 1 to 2 GPa, and aged them: it put a vacancy (neutral, and +2) or a proton at each O, or a hydride beside each metal atom, relaxed, undid that and relaxed again, and kept forms that were over 0.04 eV lower with no O–O or metal–metal bond. A wider search can still find lower ones. A sputtered or ALD film isn't made so, and its structure may differ.", "known_errors": "A random sample of defects was repeated, across some tens of amorphous oxides of In or Sn with various other cations. At the same structures, 55 r²SCAN barriers differed in VASP by 0.04 eV (root mean square; 5% of their mean). Against the RPA at the same structures, 227 barriers differed by 14% of their mean in r²SCAN, 8% in HSE06, 7% in DD-PBE0 and 18% in HISS (root mean squares). On average r²SCAN's were 7% lower, and HISS's 7% higher. The following tests are of the same methods in amorphous In–Ga–Zn oxides, and not in this film. At 34 sites r²SCAN's search was repeated with twice the effort and another seed. Of their 50 lowest barriers, 37 stayed within 0.05 eV. The rest moved by a median of 24%, and three several-fold, mostly as the defect began in another form. At the full cutoff and with opposite finite differences, 12 hops' r²SCAN prefactors moved by 0.08 of a decade (root mean square; 20%), but the harmonic approximation itself wasn't tested. Converged again in cells eight times as large, in r²SCAN at the lower cutoff, 61 barriers moved by 0.10 eV (root mean square; 12% of their mean), and most where the defect rearranges the film widely. Nine more had saddles whose filled level lay over r²SCAN's conduction edge or within 0.3 eV of it, and at least four of those ionised. Even with their electrons kept at the defect, the nine fell by 25% on average (17% in HSE06 at those structures), and two by over 75%. ", "lab_check": "Nothing that this method gives for defects in this film has been checked against measurements. Against six measured amorphous oxides with Sn or Mg, HSE06's gaps were on average 31% too narrow, and HISS's and DD-PBE0's 12 and 15% off (root mean squares). What follows is of the same method in oxides of In, Ga and Zn alone. We found no measured barrier or rate that is known to be this defect's, so these values are unchecked. Models of films' anneals and transistors' drift that were built on like calculations have missed their tests against measurements.", "cell": {"atoms": "In50 W10 O105", "side_Å": 13.17, "film's_density_g/cm³": 6.73}, "site": "cell 6, site 91 (In4), an O that was chosen at random, apart from its cell's others", "charges": [{"charge": "+2", "start": {"vacant_O_site_in_the_perfect_film": {"its_metals_(and_how_many_O_each_has)": "In at 2.11 Å (5 O), In at 2.19 Å (5 O), In at 2.26 Å (5 O), In at 2.32 Å (6 O)", "Bader_charge_e": -1.3, "electron's_potential_energy_over_the_mean_at_O_eV": -0.01}}, "search": "13 relaxations at neighbouring places, 40 NEBs and 46 saddles", "hops": [{"hop": "the vacancy moves", "saddles_on_the_way": 4, "at_the_highest": "a rearrangement on the way", "film's_change": {"furthest_move": "O by 3.13 Å", "move_over_0.5_Å": "16 O and 7 In", "bonds_broken": "10 In–O", "bonds_made": "10 In–O"}, "saddle": {"its_unstable_mode_moves_most": "O", "moving_O's_metals": "In at 1.98 Å (5 O), In at 2.08 Å (6 O)", "atoms_within_3.5_Å_of_the_moving_O_xyz": "O 0.00 0.00 0.00; In 0.23 0.56 -1.88; In -1.87 -0.43 0.82; O -0.95 0.94 2.33; O -0.65 -2.02 1.95; In 1.25 -2.38 1.10; In -0.10 2.58 1.37; O 1.94 -0.75 2.22; O 1.86 2.49 1.06; O -2.72 -1.75 -0.62; O 1.73 -0.63 -2.79; O -1.32 -0.03 -3.15; In 0.27 -0.56 3.40", "imaginary_wavenumber_cm⁻¹": 129}, "end": {"metals_about_the_emptied_site": "In3"}, "end_over_the_start_eV": {"r²SCAN": -0.14, "HSE06": -0.16, "DD-PBE0": -0.16, "HISS": -0.15, "HSE06, relaxed": -0.18}, "barrier_eV": {"r²SCAN": 0.65, "HSE06": 0.68, "DD-PBE0": 0.7, "HISS": 0.83, "HSE06, relaxed": 0.68}, "barrier's_range_across_methods": {"eV": 0.17, "percent_of_their_mean": 24}, "repeats": [{"method": "Exact exchange with RPA correlation in our DFT code, on r²SCAN's orbitals, with a screening cutoff of 200 eV and at the same k-point and structures. The program warns of so coarse a mesh, but in one InGaZnO₄ cell a 2×2×2 one moved a level and two barriers by under 0.01 eV (about 1% of a barrier).", "barrier_eV": 0.7}], "zero-point_change_eV": -0.03, "other_saddles_that_slow_it": [{"over_r²SCAN's_highest_eV": {"r²SCAN": 0.0, "HSE06": -0.03, "DD-PBE0": -0.04, "HISS": -0.14}, "imaginary_wavenumber_cm⁻¹": 71, "zero-point_change_eV": -0.03, "prefactor_THz": {"100 °C": 7.3, "250 °C": 6.5, "400 °C": 6.1}}], "rates": {"100 °C": {"prefactor_THz": 2.8, "log10_of_the_rate_per_second": {"r²SCAN": 3.5, "HSE06": 3.2, "DD-PBE0": 3.0, "HISS": 1.3, "HSE06, relaxed": 3.1}, "range_in_decades": 2.2}, "250 °C": {"prefactor_THz": 2.4, "log10_of_the_rate_per_second": {"r²SCAN": 5.9, "HSE06": 5.8, "DD-PBE0": 5.6, "HISS": 4.4, "HSE06, relaxed": 5.7}, "range_in_decades": 1.5}, "400 °C": {"prefactor_THz": 2.2, "log10_of_the_rate_per_second": {"r²SCAN": 7.3, "HSE06": 7.2, "DD-PBE0": 7.1, "HISS": 6.1, "HSE06, relaxed": 7.1}, "range_in_decades": 1.2}}, "notes": ["Its rates count the other saddle given too, while the barrier and the prefactor beside them are those of r²SCAN's highest alone. A height over it is from single points at both saddles, as the search left them, with spin tested only at a narrow gap. Relaxed HSE06 takes HSE06's."]}, {"hop": "the vacancy moves", "saddles_on_the_way": 4, "film's_change": {"furthest_move": "O by 2.24 Å", "move_over_0.5_Å": "14 O and 7 In", "bonds_broken": "7 In–O and 1 W–O", "bonds_made": "7 In–O"}, "saddle": {"its_unstable_mode_moves_most": "O", "moving_O's_metals": "In at 1.99 Å (5 O), In at 2.02 Å (5 O)", "atoms_within_3.5_Å_of_the_moving_O_xyz": "O 0.00 0.00 0.00; In -1.03 0.41 1.65; In 0.68 1.27 -1.42; O 0.88 -2.35 0.81; W 2.05 -1.24 1.45; O 0.19 -0.37 -2.80; O 1.27 -0.10 2.64; O 1.23 2.80 0.01; O -1.90 -1.61 1.80; O 3.07 -0.64 0.10; In -1.76 -1.10 -2.43; O -0.92 -2.82 -1.48; O -0.81 2.39 -2.38; O -0.60 2.23 2.60", "imaginary_wavenumber_cm⁻¹": 144}, "end": {"metals_about_the_emptied_site": "In2W"}, "end_over_the_start_eV": {"r²SCAN": -0.65, "HSE06": -0.72, "DD-PBE0": -0.72, "HISS": -0.69, "HSE06, relaxed": -0.73}, "barrier_eV": {"r²SCAN": 0.68, "HSE06": 0.68, "DD-PBE0": 0.69, "HISS": 0.81, "HSE06, relaxed": 0.64}, "barrier's_range_across_methods": {"eV": 0.17, "percent_of_their_mean": 25}, "zero-point_change_eV": -0.03, "other_saddles_that_slow_it": [{"over_r²SCAN's_highest_eV": {"r²SCAN": -0.03, "HSE06": -0.04, "DD-PBE0": -0.04, "HISS": -0.12}, "imaginary_wavenumber_cm⁻¹": 71, "zero-point_change_eV": -0.03, "prefactor_THz": {"100 °C": 7.3, "250 °C": 6.5, "400 °C": 6.1}}], "rates": {"100 °C": {"prefactor_THz": 32.0, "log10_of_the_rate_per_second": {"r²SCAN": 3.9, "HSE06": 3.9, "DD-PBE0": 3.8, "HISS": 2.5, "HSE06, relaxed": 4.5}, "range_in_decades": 2.0}, "250 °C": {"prefactor_THz": 30.0, "log10_of_the_rate_per_second": {"r²SCAN": 6.4, "HSE06": 6.4, "DD-PBE0": 6.3, "HISS": 5.5, "HSE06, relaxed": 6.9}, "range_in_decades": 1.3}, "400 °C": {"prefactor_THz": 30.0, "log10_of_the_rate_per_second": {"r²SCAN": 7.8, "HSE06": 7.8, "DD-PBE0": 7.7, "HISS": 7.2, "HSE06, relaxed": 8.1}, "range_in_decades": 1.0}}, "notes": ["Its rates count the other saddle given too, while the barrier and the prefactor beside them are those of r²SCAN's highest alone. A height over it is from single points at both saddles, as the search left them, with spin tested only at a narrow gap. Relaxed HSE06 takes HSE06's."]}, {"hop": "the vacancy moves", "saddles_on_the_way": 5, "film's_change": {"furthest_move": "O by 1.82 Å", "move_over_0.5_Å": "22 O and 6 In", "bonds_broken": "12 In–O", "bonds_made": "10 In–O and 1 W–O"}, "saddle": {"its_unstable_mode_moves_most": "O", "moving_O's_metals": "In at 2.08 Å (4 O), In at 2.12 Å (5 O), In at 2.47 Å (5 O)", "atoms_within_3.5_Å_of_the_moving_O_xyz": "O 0.00 0.00 0.00; In -1.27 1.48 0.70; In 1.78 -0.56 0.99; In -0.56 -2.40 -0.21; O 1.53 -2.37 -0.03; In 0.64 1.36 -2.40; O -2.94 1.13 -0.45; O 2.18 1.09 2.24; O -2.52 -2.02 -0.73; O -0.25 3.32 0.55; O 1.04 -0.42 -3.24; O -1.22 2.21 -2.39; O 0.00 -2.70 -2.21", "imaginary_wavenumber_cm⁻¹": 110}, "end": {"metals_about_the_emptied_site": "In3"}, "end_over_the_start_eV": {"r²SCAN": 0.07, "HSE06": 0.1, "DD-PBE0": 0.1, "HISS": 0.08, "HSE06, relaxed": 0.03}, "barrier_eV": {"r²SCAN": 0.88, "HSE06": 0.83, "DD-PBE0": 0.85, "HISS": 0.83, "HSE06, relaxed": 0.81}, "barrier's_range_across_methods": {"eV": 0.07, "percent_of_their_mean": 8}, "zero-point_change_eV": 0.0, "rates": {"100 °C": {"prefactor_THz": 0.53, "log10_of_the_rate_per_second": {"r²SCAN": -0.2, "HSE06": 0.5, "DD-PBE0": 0.3, "HISS": 0.5, "HSE06, relaxed": 0.8}, "range_in_decades": 0.9}, "250 °C": {"prefactor_THz": 0.52, "log10_of_the_rate_per_second": {"r²SCAN": 3.2, "HSE06": 3.7, "DD-PBE0": 3.6, "HISS": 3.7, "HSE06, relaxed": 3.9}, "range_in_decades": 0.7}, "400 °C": {"prefactor_THz": 0.51, "log10_of_the_rate_per_second": {"r²SCAN": 5.1, "HSE06": 5.5, "DD-PBE0": 5.4, "HISS": 5.5, "HSE06, relaxed": 5.6}, "range_in_decades": 0.5}}}]}, {"charge": "0", "start": {"vacant_O_site_in_the_perfect_film": {"its_metals_(and_how_many_O_each_has)": "In at 2.11 Å (5 O), In at 2.19 Å (5 O), In at 2.26 Å (5 O), In at 2.32 Å (6 O)", "Bader_charge_e": -1.3, "electron's_potential_energy_over_the_mean_at_O_eV": -0.01}, "trapped_electrons": {"of_the_highest_filled_level": "In with 3 O has 20% (and gains 0.58 e), In with 4 O has 20% (and gains 0.56 e)", "closest_of_those_metals": "In–In at 2.95 Å, against 3.64 in the perfect film"}}, "search": "14 relaxations at neighbouring places, 20 NEBs and 24 saddles", "ionising": "It can give electrons to the conduction band. In r²SCAN the lowest such way found has its top 0.78 eV over the start. That is only an upper bound, and has no rate, since the band lies well over its true edge at this k-point. That way is lower than any hop that was found at this charge, so in r²SCAN it would probably ionise first.", "hops": [{"hop": "the vacancy moves", "saddles_on_the_way": 1, "film's_change": {"furthest_move": "O by 2.27 Å", "move_over_0.5_Å": "2 O and 3 In", "bonds_broken": "3 In–O and 1 W–O", "bonds_made": "5 In–O and 1 W–O"}, "saddle": {"its_unstable_mode_moves_most": "O", "moving_O's_metals": "In at 2.16 Å (5 O), In at 2.18 Å (5 O), In at 2.34 Å (5 O), In at 2.38 Å (4 O)", "atoms_within_3.5_Å_of_the_moving_O_xyz": "O 0.00 0.00 0.00; In -1.29 1.68 0.45; In 2.04 -0.44 0.63; In -0.42 -2.28 -0.32; In 0.71 1.31 -1.85; O 1.66 -2.18 -0.57; O -2.35 -1.91 -0.97; O -2.94 1.16 -0.70; O 2.34 1.21 1.96; O 0.06 3.32 0.18; O 1.78 -1.60 2.45", "imaginary_wavenumber_cm⁻¹": 239}, "end": {"trapped_electrons": {"of_the_highest_filled_level": "In with 3 O has 25% (and gains 0.82 e), In with 4 O has 11% (and gains 0.35 e)", "closest_of_those_metals": "In–In at 2.76 Å, against 3.55 in the perfect film"}, "metals_about_the_emptied_site": "In3"}, "end_over_the_start_eV": {"r²SCAN": -0.9, "HSE06": -0.77, "DD-PBE0": -0.77, "HISS": -0.67, "HSE06, relaxed": -0.76}, "barrier_eV": {"r²SCAN": 1.0, "HSE06": 1.29, "DD-PBE0": 1.37, "HISS": 1.72, "HSE06, relaxed": 1.28}, "barrier's_range_across_methods": {"eV": 0.72, "percent_of_their_mean": 54}, "repeats": [{"method": "Exact exchange with RPA correlation in our DFT code, on r²SCAN's orbitals, with a screening cutoff of 200 eV and at the same k-point and structures. The program warns of so coarse a mesh, but in one InGaZnO₄ cell a 2×2×2 one moved a level and two barriers by under 0.01 eV (about 1% of a barrier).", "barrier_eV": 1.27}], "zero-point_change_eV": -0.09, "rates": {"100 °C": {"prefactor_THz": 1800.0, "log10_of_the_rate_per_second": {"HSE06": -2.2, "DD-PBE0": -3.3, "HISS": -8.0, "HSE06, relaxed": -2.0}, "range_in_decades": 6.0}, "250 °C": {"prefactor_THz": 1300.0, "log10_of_the_rate_per_second": {"HSE06": 2.7, "DD-PBE0": 1.9, "HISS": -1.5, "HSE06, relaxed": 2.8}, "range_in_decades": 4.3}, "400 °C": {"prefactor_THz": 1100.0, "log10_of_the_rate_per_second": {"HSE06": 5.4, "DD-PBE0": 4.8, "HISS": 2.2, "HSE06, relaxed": 5.5}, "range_in_decades": 3.3}}, "notes": ["At the saddle, in r²SCAN, the highest filled level lies over the conduction edge or within 0.3 eV of it, so in a larger cell the band may take its electrons.", "At the saddle, in DD-PBE0 and HISS, two electrons are unpaired, though the structure was found without spin.", "Its prefactor is unusually large, as the modes are much softer at the saddle. The harmonic rate may be too high."]}], "notes": ["The search went on past any minimum in which its electrons stayed on the same two metals, or in the same lone pair of a Sn, Sb or Ge, and counted that as its own site.", "The search also has a saddle that r²SCAN converged from a structure to which HSE06 had carried a higher one."]}], "note_on_the_runs": "A run of rough relaxations has up to four, with the time of all and the steps of the longest.", "run_times": ["rough r²SCAN relaxations of a search, in our DFT code, 8 runs (164 atoms): 129 to 534 s each on 4 vCPUs (AMD EPYC).", "rough r²SCAN bands, with their saddles and descents, in our DFT code, 60 runs (164 atoms): 135 to 5,894 s each on 4 vCPUs (AMD EPYC, Intel Xeon).", "r²SCAN saddle search and single point, in our DFT code, 6 runs (164 atoms): 269 to 1,674 s each on 8 vCPUs (AMD EPYC, Intel Xeon).", "single points in HSE06, DD-PBE0, HISS, with the search for lower states, in our DFT code, 8 runs (164 atoms): 45 to 285 s each on one H100.", "HSE06 saddle search and single point, in our DFT code, 5 runs (164 atoms): 34 to 70 s each on one H100.", "r²SCAN relaxation and single point, in our DFT code, 4 runs (164 atoms): 344 to 831 s each on 8 vCPUs (AMD EPYC, Intel Xeon).", "HSE06 relaxation and single point, in our DFT code, 4 runs (164 atoms): 24 to 32 s each on one H100.", "the whole cell's rough r²SCAN force constants, by finite differences, in our DFT code, 7 runs (164 atoms): 176 to 201 s each on one H100.", "single point with r²SCAN, then the RPA, in our DFT code, 4 runs (164 atoms): 319 to 332 s each on one H100.", "a rough r²SCAN saddle and its descents, in our DFT code (164 atoms): 816 s on 4 vCPUs (AMD EPYC).", "single points in r²SCAN, HSE06, DD-PBE0, HISS, with the search for lower states, in our DFT code, 3 runs (164 atoms): 52 to 84 s each on one H100."]}